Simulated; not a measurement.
{"property": "nucleation of a metal on a surface: a small cluster, flat against heaped", "metal": "Sb", "atoms": 3, "substrate": "α-cristobalite SiO₂(101) with 2.4 OSiMe₃ and 2.4 OH per nm²", "series": ["Sb clusters on α-cristobalite SiO₂(101) with 2.4 OSiMe₃ and 2.4 OH per nm², by the number of atoms", "Clusters of 3 atoms on α-cristobalite SiO₂(101) with 2.4 OSiMe₃ and 2.4 OH per nm², by the metal", "Clusters of 3 Sb atoms, by the substrate"], "slab": "The slab was cut from the bulk crystal, with two sheets of tetrahedra. Its lowest layers are held at the bulk's places, and their cut bonds are capped with H. Its top was annealed with the learned potential PET-MAD-S 1.6, and r²SCAN+rVV10 then chose among several forms. SiMe₃ took the place of H in half of the silanols. Its cell has 160 atoms. The groups are crowded, and this is one of several ways to place them.", "method": "Plane-wave PAW DFT, with a dipole correction, a 2×2 k-mesh and 0.03 eV of Gaussian smearing, from which the energies are extrapolated to none. r²SCAN+rVV10 (cutoff 570 eV) chose the structures. PBEsol (510 eV) and rev-vdW-DF2 (510 eV) relaxed those again wherever they give a value, with no wider search. All are on r²SCAN+rVV10's lattice. In the DFT code each final energy had a search for lower electronic states with collinear spins, which doesn't try every magnetic order. There is no spin–orbit, zero-point or thermal term, and no vibrations were calculated. The free atom is in each method's lowest state, which needn't be the real atom's.", "search": "The learned potentials PET-MAD-S v1.6.0 and PET-OMat-S v1.0.0 (with D3) and a third one relaxed 434 random, grown and altered starts, some of them as deep as the lone adatom, and any that split or came within 4.3 Å of its periodic image was dropped. r²SCAN+rVV10 at 450 eV on a 1×1 k-mesh shifted off Γ began to relax 24 of their low structures, and went on with 9, of which 4 had the full settings. A potential also chose some of the relaxations' steps, but every structure here ends on DFT's own forces (at most 0.06 eV/Å, or 0.08 in the other relaxed methods).", "definitions": "A cluster is heaped if an atom sits on top of others, or stands over 1.2 Å above one and clearly further from the slab, so an upright one counts. Any other is called flat, and can be tilted, puckered or even three-dimensional. Either may be a saddle. One under which a bond of the slab has parted counts apart, as reacted. Reactions, alloying and defects weren't searched for. But for their difference, the energies are of the lower of flat and heaped, and a positive binding is a gain.", "known_errors": "This method missed our own marks against measurements. In r²SCAN+rVV10, dimers' binding on metals had a median error of 47% (0.09 eV; always guessing the measured median gives 34%), too strong in 6 of 14, with the right sign in 10 of 11 changes over 0.1 eV. Lone atoms' binding, nearly all on metals, had a median error of 26% (0.53 eV; always guessing the measured median gives 15%), too strong in 21 of 26, with the right sign in 48 of 62 changes over 0.1 eV. Whether the flat cluster of six is the lower gave the observed wetting in 50 of 59 pairs, and wrongly said 'wets' in 9 and 'does not wet' in 0, while guessing that metals alone are wetted gets 50. No nitride, silica or passivated face was among these. A search of twice the effort from another seed, on 25 random pairs of this sort, ended over 0.1 eV lower for 8 of 129 structures and as much higher for 1 (by at most 1.2 eV, or 11% of that one's binding against free atoms). It found 6 forms that the first hadn't, and missed 3. With a denser mesh (and a metal one layer thicker) or a wider sheet, the binding per atom of 12 clusters of four against free atoms moved by at most 0.09 eV (2%). Heaped less flat moved by at most 0.11 eV (10% of its mean size), but for one case whose new search missed the lowest heap, by 2.0 eV.", "doubts": ["Some of these results are doubtful; see the notes after them."], "note": "Its flat form's atoms differ in height by 1.6 Å, so that form isn't a level layer. Its heaped form reaches 2.2 Å deeper than the flat one, into the surface or a hollow of it, and so isn't a mound on top.", "energies_eV": {"heaped less flat, for the whole cluster (positive if flat is lower)": {"r²SCAN+rVV10": -0.11, "PBEsol": 0.02, "rev-vdW-DF2": -0.08}, "binding per atom, against lone adatoms": {"r²SCAN+rVV10": 1.65, "PBEsol": 2.06, "rev-vdW-DF2": 1.79}, "binding of the last atom, against a lone adatom": {"r²SCAN+rVV10": 2.26, "PBEsol": 2.63, "rev-vdW-DF2": 2.25}, "binding per atom, against free atoms": {"r²SCAN+rVV10": 1.89, "PBEsol": 2.08, "rev-vdW-DF2": 2.03}}, "agreement_on_the_sign": {"heaped less flat, for the whole cluster (positive if flat is lower)": "too close to tell, as a value is within 0.05 eV of zero", "binding per atom, against lone adatoms": "all 3 methods agree"}, "structures_in_r²SCAN+rVV10": {"surface_cell_ang": [[12.86, 0.0], [-2.05, 12.69]], "flat": {"shape": "planar", "raised_atoms": 0, "distances_between_neighbours_ang": [2.7, 2.7, 2.86], "each_atom's_nearest_in_the_slab_ang": ["H 3.18, H 3.26, H 3.29, H 3.30", "H 3.24", "H 3.49"], "heights_over_the_clean_slab's_highest_atom_but_H_ang": [1.18, 1.38, 2.77], "largest_move_of_a_slab_atom_but_H_ang": 0.13, "bader_charge_e": 0.06, "atoms'_Hirshfeld_moments_muB": [-0.3, 0.6, 0.6], "moment_of_the_cell_muB": 1.0, "highest_filled_and_lowest_empty_level_on_the_mesh_from_the_vacuum_eV": [-4.63, -3.7], "binding_within_the_cluster_lifted_off_and_frozen_eV": 5.19, "binding_of_that_frozen_cluster_to_the_slab_eV": 0.37, "distance_to_its_periodic_image_ang": 10.4, "atoms_from_its_middle_ang": ["Sb 1.40 -0.13 -0.59", "Sb -0.88 1.31 -0.40", "Sb -0.52 -1.17 0.99"], "nearest_slab_atoms_ang": ["H -0.29 -1.63 -2.84", "H -2.81 -0.73 -2.00", "H 1.83 2.81 -1.95", "H 3.85 1.48 -2.07", "H 1.93 -3.20 -1.69", "H -2.27 -2.40 -1.76", "H -3.60 -1.75 -0.79", "H -0.94 -4.24 -0.95"]}, "heaped": {"shape": "planar", "raised_atoms": 2, "distances_between_neighbours_ang": [2.71, 2.71, 2.87], "each_atom's_nearest_in_the_slab_ang": ["H 3.00, H 3.13, H 3.29, H 3.29, H 3.36", "H 3.13, H 3.15", "H 3.26"], "heights_over_the_clean_slab's_highest_atom_but_H_ang": [-1.02, 1.16, 1.55], "largest_move_of_a_slab_atom_but_H_ang": 0.48, "bader_charge_e": 0.1, "atoms'_Hirshfeld_moments_muB": [0.6, 0.6, -0.3], "moment_of_the_cell_muB": 1.0, "highest_filled_and_lowest_empty_level_on_the_mesh_from_the_vacuum_eV": [-4.51, -3.61], "binding_within_the_cluster_lifted_off_and_frozen_eV": 5.19, "binding_of_that_frozen_cluster_to_the_slab_eV": 0.48, "distance_to_its_periodic_image_ang": 10.6, "atoms_from_its_middle_ang": ["Sb -0.26 0.24 -1.59", "Sb 1.32 -0.73 0.60", "Sb -1.06 0.49 0.99"], "nearest_slab_atoms_ang": ["H -0.11 3.24 -1.67", "H 0.20 -2.85 -1.45", "H 2.53 1.86 -0.66", "H -2.22 -2.17 -0.50", "H 2.21 0.48 -3.73"]}}, "lone_adatom": {"binding_against_the_free_atom_eV": {"r²SCAN+rVV10": 0.24, "PBEsol": 0.02, "rev-vdW-DF2": 0.24}, "in_r²SCAN+rVV10": {"each_atom's_nearest_in_the_slab_ang": ["H 3.01, H 3.09, H 3.15, H 3.41, H 3.41"], "heights_over_the_clean_slab's_highest_atom_but_H_ang": [-1.04], "largest_move_of_a_slab_atom_but_H_ang": 0.35, "bader_charge_e": 0.07, "atoms'_Hirshfeld_moments_muB": [2.6], "moment_of_the_cell_muB": 3.0, "highest_filled_and_lowest_empty_level_on_the_mesh_from_the_vacuum_eV": [-5.12, -2.84]}}, "free_atom's_unpaired_electrons": {"r²SCAN+rVV10": 3.0, "PBEsol": 3.0, "rev-vdW-DF2": 3.0, "HSE06+D3(BJ)": 3.0}, "clean_slab_in_r²SCAN+rVV10": {"band_edges_from_the_vacuum_on_a_2x2_mesh_through_Gamma_eV": [-6.86, -0.93]}, "other_runs": "Those of the lone adatom, the clean slab and the other references are in this pair's record of two atoms, and each smaller cluster's in its own.", "notes_on_the_results": {"doubts": ["The lone adatom lies 1.0 Å below the slab's highest atom but H, and so in the surface or a hollow of it.", "Under the heaped cluster of 2, a slab atom over 4.5 Å away moved by 0.5 Å, so its energy may include a change of the surface itself.", "An atom of the heaped cluster of 2 lies 1.1 Å below the slab's highest atom but H, and so in the surface or a hollow of it.", "Under the heaped cluster, a slab atom over 4.5 Å away moved by 0.4 Å, so its energy may include a change of the surface itself.", "An atom of the heaped cluster lies 1.0 Å below the slab's highest atom but H, and so in the surface or a hollow of it.", "In r²SCAN+rVV10 the lone adatom has sunk into the surface, while 2 of the 3 atoms of the cluster that the energies use lie over 1.5 Å higher. So its bindings against lone adatoms include the cost of bringing those up, and don't say how atoms bind when they meet on top of the surface."]}, "run_times": ["relaxations with a learned potential, and not DFT, 4 runs (163 atoms): 1 to 29 s each on one shared H100.", "search for a cluster's structures on the learned potential PET-MAD-S v1.6.0 (163 atoms): 994 s on 8 vCPUs (Intel Xeon).", "search for a cluster's structures on the learned potential PET-OMat-S v1.0.0 (163 atoms): 1,049 s on 8 vCPUs (Intel Xeon).", "r²SCAN+rVV10 points of a first look at a cluster, in the DFT code, 4 runs (163 atoms): 13 to 16 s each on one H100.", "r²SCAN+rVV10 points of a first look at a cluster (first steps chosen on PET-MAD-S v1.6.0, corrected to them), in the DFT code, 12 runs (163 atoms): 20 to 34 s each on one H100.", "r²SCAN+rVV10 points of a first look at a cluster (first steps chosen on PET-OMat-S v1.0.0, corrected to them), in the DFT code, 8 runs (163 atoms): 20 to 27 s each on one H100.", "r²SCAN+rVV10 points that relax a cluster, in the DFT code, 3 runs (163 atoms): 14 to 18 s each on one H100.", "r²SCAN+rVV10 points that relax a cluster (first steps chosen on PET-MAD-S v1.6.0, corrected to them), in the DFT code, 6 runs (163 atoms): 21 to 27 s each on one H100.", "r²SCAN+rVV10 points that relax a cluster, with the search for lower states, in the DFT code, 3 runs (163 atoms): 26 to 35 s each on one H100.", "r²SCAN+rVV10 points that relax a cluster, with the search for lower states (first steps chosen on PET-MAD-S v1.6.0, corrected to them), in the DFT code (163 atoms): 69 s on one H100.", "search for a cluster's structures at the lone adatom's depth, on the learned potential PET-MAD-S v1.6.0, 2 runs (163 atoms): 555 to 944 s each on 16 vCPUs (AMD EPYC).", "search for a cluster's structures at the lone adatom's depth, on the learned potential PET-OMat-S v1.0.0, 2 runs (163 atoms): 417 to 621 s each on 16 vCPUs (AMD EPYC).", "PBEsol points that relax a cluster, with the search for lower states, in the DFT code (163 atoms): 28 s on one H100.", "rev-vdW-DF2 points that relax a cluster, with the search for lower states, in the DFT code (163 atoms): 23 s on one H100.", "r²SCAN+rVV10 single points of a cluster lifted off its slab, with the search for lower states, in the DFT code, 2 runs (3 atoms): 10 s each on one H100.", "PBEsol points that relax a cluster, with the search for lower states (first steps chosen on PET-MAD-S v1.6.0, corrected to them), in the DFT code (163 atoms): 111 s on one H100.", "rev-vdW-DF2 points that relax a cluster, with the search for lower states (first steps chosen on PET-MAD-S v1.6.0, corrected to them), in the DFT code (163 atoms): 34 s on one H100."]}